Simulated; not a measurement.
{"series": "Selective deposition: Ti(NMe₂)₄ [tetrakis(dimethylamido)titanium] on a layer of each inhibitor on amorphous TiO₂ with 4.1 OH per nm²", "what_changes": "the inhibitor", "about": "These values are gathered from the members' own records, and the series may have further members that aren't given here. A pair of members is compared in the methods that have both. The methods disagree on it if two put it in opposite orders, each by more than any stated margin, and it's otherwise too close to tell if one is within that margin. Signs are counted likewise. A percentage is null where the mean size is within the margin. Agreement between methods doesn't show that they're right.", "quantities": [{"quantity": "the whole precursor's adsorption energy on the full layer, in eV", "methods_and_checks": ["Plane-wave PAW DFT on slabs in the DFT code. Learned potentials proposed the structures, r²SCAN+rVV10 converged them, and any other method is a single point on those. Energies have no zero-point terms. Each member has the fastest of its searched reactions, by transition-state theory at 250 °C and 10 Pa, so the sort can change along the series. A product can fall back until its by-product leaves, or until a further step uses it up, which is assumed to take a second. An H atom that splits off an arriving molecule on a metal is assumed not to return. The layer is one packing in a small periodic cell, on an ideal slab, and a missing molecule repeats in every cell. A real layer has a range of gaps, and boundaries and dirt, and can spread aside to make room. A co-reactant can also change it, as by hydrolysing a silane's remaining ligands. So these numbers don't say whether a real film grows. No barrier in a layer has been checked against a measurement. Forty cases on layers were searched again, from another seed and with twice the effort. In r²SCAN+rVV10, 76 bound states moved by 0.06 eV on average (5% of the binding), and three were lower by 0.2 to 0.9 eV. 126 reactions' tops moved by 0.15 eV (13% of their mean distance from the gas's level): 12 were lower by 0.2 to 1.3 eV, and 14 higher by 0.2 to 1.0. So the fastest rate at 250 °C moved over a hundredfold on 17 of 75 faces. Both searches share their potentials and their rules for sites, and can miss the same path. These are calculated steps on ideal slabs, and no forecast of whether or where a film grows, even where the methods agree. A rule that we built on such steps called 22 of 50 published cases of selective deposition rightly (44%), where always saying “no selectivity” gets 25."], "members": [{"member": "AcOH [acetic acid]", "r²SCAN+rVV10": -0.96, "rev-vdW-DF2": -0.85, "optB88-vdW": -1.25, "HSE06-D3(BJ)": -1.1}, {"member": "BuSH [butanethiol]", "r²SCAN+rVV10": -1.58, "rev-vdW-DF2": -1.33, "optB88-vdW": -1.71, "HSE06-D3(BJ)": -1.61}, {"member": "Hacac [acetylacetone (enol)]", "r²SCAN+rVV10": -1.06, "rev-vdW-DF2": -0.89, "optB88-vdW": -1.38, "HSE06-D3(BJ)": -1.2}, {"member": "SiMe₂(NMe₂)₂ [bis(dimethylamino)dimethylsilane]", "r²SCAN+rVV10": -0.87, "rev-vdW-DF2": -0.77, "optB88-vdW": -1.16, "HSE06-D3(BJ)": -0.99}, {"member": "aniline", "note": "It binds more strongly beyond a barrier to its entry.", "r²SCAN+rVV10": -1.13, "rev-vdW-DF2": -1.03, "optB88-vdW": -1.54, "HSE06-D3(BJ)": -1.31}]}, {"quantity": "the whole precursor's adsorption energy on the layer with one molecule missing, in eV", "methods_and_checks": ["Plane-wave PAW DFT on slabs in the DFT code. Learned potentials proposed the structures, r²SCAN+rVV10 converged them, and any other method is a single point on those. Energies have no zero-point terms. Each member has the fastest of its searched reactions, by transition-state theory at 250 °C and 10 Pa, so the sort can change along the series. A product can fall back until its by-product leaves, or until a further step uses it up, which is assumed to take a second. An H atom that splits off an arriving molecule on a metal is assumed not to return. The layer is one packing in a small periodic cell, on an ideal slab, and a missing molecule repeats in every cell. A real layer has a range of gaps, and boundaries and dirt, and can spread aside to make room. A co-reactant can also change it, as by hydrolysing a silane's remaining ligands. So these numbers don't say whether a real film grows. No barrier in a layer has been checked against a measurement. Forty cases on layers were searched again, from another seed and with twice the effort. In r²SCAN+rVV10, 76 bound states moved by 0.06 eV on average (5% of the binding), and three were lower by 0.2 to 0.9 eV. 126 reactions' tops moved by 0.15 eV (13% of their mean distance from the gas's level): 12 were lower by 0.2 to 1.3 eV, and 14 higher by 0.2 to 1.0. So the fastest rate at 250 °C moved over a hundredfold on 17 of 75 faces. Both searches share their potentials and their rules for sites, and can miss the same path. These are calculated steps on ideal slabs, and no forecast of whether or where a film grows, even where the methods agree. A rule that we built on such steps called 22 of 50 published cases of selective deposition rightly (44%), where always saying “no selectivity” gets 25."], "members": [{"member": "AcOH [acetic acid]", "r²SCAN+rVV10": -0.82, "rev-vdW-DF2": -0.74, "optB88-vdW": -1.1, "HSE06-D3(BJ)": -1.02}, {"member": "BuSH [butanethiol]", "r²SCAN+rVV10": -1.58, "rev-vdW-DF2": -1.32, "optB88-vdW": -1.69, "HSE06-D3(BJ)": -1.6}, {"member": "Hacac [acetylacetone (enol)]", "r²SCAN+rVV10": -0.91, "rev-vdW-DF2": -0.73, "optB88-vdW": -1.16, "HSE06-D3(BJ)": -1.06}, {"member": "SiMe₂(NMe₂)₂ [bis(dimethylamino)dimethylsilane]", "r²SCAN+rVV10": -1.61, "rev-vdW-DF2": -1.23, "optB88-vdW": -1.72, "HSE06-D3(BJ)": -1.63}, {"member": "aniline", "r²SCAN+rVV10": -1.55, "rev-vdW-DF2": -1.23, "optB88-vdW": -1.72, "HSE06-D3(BJ)": -1.54}]}, {"quantity": "the energy of the fastest reaction's top on the layer with one molecule missing, from the reactants, in eV"}, {"quantity": "the energy of the fastest reaction's top on the full layer, from the reactants, in eV"}]}